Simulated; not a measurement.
{"title": "Ordered monolayers of R–OH (R = octyl) on bare RuO₂(110)", "method": "Plane-wave PAW DFT in VASP 6.6.1, at 0 K with no vibrations. rev-vdW-DF2 relaxed the structures, and r²SCAN+rVV10, optB88-vdW and BEEF-vdW are single points on those. The three vdW-DFs use VASP's recommended PAW datasets at 500 eV, and r²SCAN+rVV10 harder ones at 600 eV. The single points have real-space projectors, a dipole correction and on a metal a finer mesh of k-points than the relaxations. Smearing is Gaussian, of 0.15 eV on a metal and otherwise 0.03, and energies are extrapolated to none. At each density, rigid molecules with extended chains were packed from random starts, the learned potential PET-MAD-S with D3 relaxed and varied the best of those, and DFT relaxed the lowest few. The free molecule is the lowest of up to four conformers, with its chain extended. A second search on the potential began from the lowest arrangements of the heads and their protons that it had found with ethyl tails.", "known_errors": "This kind of calculation missed our marks against measured monolayers, each of which was compared at its measured density, or else at the one with the lowest energy per molecule. For 33 layers the change of work function was off by 0.5 to 0.6 eV (69 to 87%, by the functional), mostly too negative, which is about as poor as guessing one value. Only 8 of those were measured from a clean face, and there rev-vdW-DF2 was off by 0.4 eV (56%). The tilts of 22 were off by 23° (109%), mostly too large. The thicknesses of 13 were off by 18%, and the densities of 18 by 19%, both mostly too small. The energies are unchecked. A second, harder search of 55 random layers found a packing over 0.1 eV lower for 3 of them, by up to 0.3 eV (16%). It moved their changes of work function, which depend strongly on the packing, by about 0.14 eV (12%) on average, and by up to 1.6 eV. Finer k-points moved 16 layers' energies by at most 0.02 eV (0.3% on average). The layer is a perfect crystal with at most three molecules in its cell, on a flat face. So small a cell can space the heads unevenly, which overstates a layer's crowding. A real layer has disordered chains, domains and pinholes, and may rebuild the face, as thiolates do on Cu, Ag and Au by binding adatoms. The search started from the stated form of the head, with acidic protons free to move, so another form may be lower. No barrier to forming the layer, or to its falling apart, was calculated. The energies leave out the entropy that a gas loses on binding, and any solvent, so they don't by themselves say which density forms. ", "face": {"name": "bare RuO₂(110)", "made": "The slab was cut from the bulk crystal, with 3 trilayers. The lowest is held at the bulk's places. It keeps the lattice constants of r²SCAN+rVV10, and was relaxed again in each layer's own cell.", "caveat": "This slab's lowest state is magnetic in r²SCAN+rVV10, and more weakly so in RPBE, which wasn't checked against a measurement. The values here are with no spin."}, "molecule": {"formula": "C₈H₁₈O", "smiles": "OCCCCCCCC", "R": "octyl"}, "equation": "R–OH → RO* + H*", "notation": "* marks what is on the face, and a negative energy is downhill from the clean face and the gas. The H* is on one of the face's anions. A tilt is from the face's normal, and the thickness runs from the clean face's highest atom to each molecule's highest, both other than H, and is averaged over the cell's molecules. The change of work function is that of the vacuum level over the face, against that under the slab.", "layers": [{"molecules_per_nm²": 5.1, "area_per_molecule_Å²": 19.6, "molecules_in_the_cell": 2, "k_points": "7×7", "energy_of_the_equation_per_molecule_eV": {"rev-vdW-DF2": -2.01, "r²SCAN+rVV10": -2.13, "optB88-vdW": -2.33, "BEEF-vdW": -1.44}, "energy_per_area_in_rev-vdW-DF2_eV_per_nm²": -10.2, "change_of_work_function_eV": {"rev-vdW-DF2": -1.41, "r²SCAN+rVV10": -1.29, "optB88-vdW": -1.37, "BEEF-vdW": -1.29}, "work_function_of_the_clean_slab_eV": {"rev-vdW-DF2": 5.7, "r²SCAN+rVV10": 5.61, "optB88-vdW": 5.75, "BEEF-vdW": 5.78}, "tilt_of_each_tail_degrees": [23, 20], "thickness_Å": 10.0, "gauche_bonds_within_the_cell's_tails": 0, "each_molecule's_bonds_to_the_face_Å": ["O–Ru 2.10", "O–Ru 2.08"], "packings_relaxed_with_the_potential": 449, "DFT's_other_packings_above_it_eV_per_molecule": [0.07, 0.17], "doubts": ["Some of these results are doubtful; see the notes after them."], "notes_on_the_results": {"doubts": ["Protons moved as it relaxed. In each cell the molecules have given 1 to the face, where by the equation they give 2. The values are of the relaxed structure.", "A run with spin in rev-vdW-DF2, on the relaxations' k-points, kept 1.2 μB a cell, which the values leave out."]}}, {"molecules_per_nm²": 3.4, "area_per_molecule_Å²": 29.4, "molecules_in_the_cell": 2, "k_points": "5×6", "energy_of_the_equation_per_molecule_eV": {"rev-vdW-DF2": -2.24, "r²SCAN+rVV10": -2.39, "optB88-vdW": -2.57, "BEEF-vdW": -1.79}, "energy_per_area_in_rev-vdW-DF2_eV_per_nm²": -7.6, "change_of_work_function_eV": {"rev-vdW-DF2": -0.66, "r²SCAN+rVV10": -0.55, "optB88-vdW": -0.63, "BEEF-vdW": -0.55}, "work_function_of_the_clean_slab_eV": {"rev-vdW-DF2": 5.68, "r²SCAN+rVV10": 5.61, "optB88-vdW": 5.76, "BEEF-vdW": 5.79}, "tilt_of_each_tail_degrees": [53, 50], "thickness_Å": 7.3, "gauche_bonds_within_the_cell's_tails": 0, "each_molecule's_bonds_to_the_face_Å": ["O–Ru 1.96", "O–Ru 1.97"], "packings_relaxed_with_the_potential": 449, "DFT's_other_packings_above_it_eV_per_molecule": [0.01, 0.03], "doubts": ["Some of these results are doubtful; see the notes after them."], "notes_on_the_results": {"doubts": ["A run with spin in rev-vdW-DF2, on the relaxations' k-points, kept 1.0 μB a cell, which the values leave out."]}}, {"molecules_per_nm²": 2.55, "area_per_molecule_Å²": 39.2, "molecules_in_the_cell": 1, "k_points": "7×7", "energy_of_the_equation_per_molecule_eV": {"rev-vdW-DF2": -2.44, "r²SCAN+rVV10": -2.64, "optB88-vdW": -2.76, "BEEF-vdW": -1.88}, "energy_per_area_in_rev-vdW-DF2_eV_per_nm²": -6.2, "change_of_work_function_eV": {"rev-vdW-DF2": -0.93, "r²SCAN+rVV10": -0.85, "optB88-vdW": -0.91, "BEEF-vdW": -0.83}, "work_function_of_the_clean_slab_eV": {"rev-vdW-DF2": 5.68, "r²SCAN+rVV10": 5.6, "optB88-vdW": 5.75, "BEEF-vdW": 5.78}, "tilt_of_each_tail_degrees": [63], "thickness_Å": 5.4, "gauche_bonds_within_the_cell's_tails": 0, "each_molecule's_bonds_to_the_face_Å": ["O–Ru 1.95"], "packings_relaxed_with_the_potential": 213, "DFT's_other_packings_above_it_eV_per_molecule": [0.03, 0.06], "doubts": ["Some of these results are doubtful; see the notes after them."], "notes_on_the_results": {"doubts": ["A run with spin in rev-vdW-DF2, on the relaxations' k-points, kept 1.2 μB a cell, which the values leave out."]}}], "between_the_densities": {"molecules_per_nm²_with_the_lowest_energy_per_molecule": {"rev-vdW-DF2": 2.55, "r²SCAN+rVV10": 2.55, "optB88-vdW": 2.55, "BEEF-vdW": 2.55}, "one_density_is_within_0.05_eV_of_the_lowest_in_every_method": true, "energy_of_each_added_molecule_eV": {"from 2.55 to 3.40 per nm²": {"rev-vdW-DF2": -1.7, "r²SCAN+rVV10": -1.6, "optB88-vdW": -2.0, "BEEF-vdW": -1.5}, "from 3.40 to 5.10 per nm²": {"rev-vdW-DF2": -1.5, "r²SCAN+rVV10": -1.6, "optB88-vdW": -1.9, "BEEF-vdW": -0.7}}, "note": "An added molecule's energy is a small difference between two layers, which magnifies their errors several times."}, "structure_of_one_layer": {"molecules_per_nm²": 5.1, "cell_Å": [[5.139, -3.485, 0.0], [3.544, 5.227, 0.0], [0.0, 0.0, 42.0]], "atoms_Å": ["O 2.57 -1.74 1.00 held", "Ru 4.34 0.87 2.23 held", "Ru 3.85 -2.61 2.23 held", "O 6.32 1.02 2.23 held", "O 4.94 -1.02 2.23 held", "O 2.57 -1.74 3.46 held", "O 4.36 0.90 4.14", "Ru 2.59 -1.72 5.39", "Ru 3.07 1.76 5.38", "O 4.55 -1.58 5.36", "O 4.16 3.36 5.42", "O 4.36 0.87 6.61", "O 5.20 -3.36 7.34", "Ru 4.38 0.95 8.55", "Ru 1.33 -0.80 8.58", "O 3.81 2.83 8.44", "O 2.43 0.78 8.62", "O 5.19 -3.42 9.67", "O 0.00 -0.00 1.00 held", "Ru 1.77 2.61 2.23 held", "Ru 1.28 -0.87 2.23 held", "O 3.75 2.76 2.23 held", "O 2.37 0.73 2.23 held", "O 0.00 -0.00 3.46 held", "O 6.93 -0.85 4.15", "Ru 5.15 -3.46 5.40", "Ru 5.64 0.02 5.37", "O 1.99 0.16 5.36", "O 6.73 1.62 5.41", "O 6.90 -0.87 6.62", "O 2.64 -1.66 7.32", "Ru 6.98 -0.80 8.55", "Ru 3.90 -2.54 8.61", "O 6.35 1.07 8.56", "O 5.00 -0.91 8.70", "O 2.52 -1.80 9.96", "O 2.26 2.70 10.61", "C 2.10 3.71 11.64", "C 3.38 4.04 12.43", "C 3.09 4.05 13.93", "C 4.32 4.04 14.84", "C 3.95 3.71 16.29", "C 5.15 3.53 17.22", "C 4.75 3.13 18.64", "C 5.94 2.98 19.58", "H 1.67 4.60 11.17", "H 1.37 3.30 12.35", "H 3.80 5.01 12.09", "H 4.15 3.29 12.22", "H 2.49 3.15 14.17", "H 2.44 4.91 14.19", "H 5.03 3.27 14.47", "H 4.86 5.00 14.78", "H 3.29 4.51 16.69", "H 3.35 2.78 16.30", "H 5.82 2.76 16.80", "H 5.75 4.47 17.25", "H 4.06 3.89 19.04", "H 4.18 2.19 18.60", "H 6.65 2.21 19.21", "H 6.50 3.93 19.67", "H 5.63 2.68 20.59", "O 4.32 1.30 10.60", "C 4.07 0.22 11.51", "C 4.23 0.67 12.96", "C 4.41 -0.50 13.93", "C 4.69 -0.02 15.36", "C 5.22 -1.12 16.28", "C 5.52 -0.62 17.69", "C 6.10 -1.70 18.60", "C 6.36 -1.22 20.03", "H 3.05 -0.16 11.34", "H 4.75 -0.62 11.28", "H 3.35 1.27 13.27", "H 5.10 1.34 13.04", "H 5.26 -1.13 13.59", "H 3.53 -1.16 13.91", "H 5.43 0.80 15.32", "H 3.77 0.42 15.79", "H 4.49 -1.95 16.33", "H 6.14 -1.55 15.84", "H 6.22 0.23 17.64", "H 4.59 -0.22 18.15", "H 5.41 -2.57 18.62", "H 7.04 -2.07 18.16", "H 7.07 -0.38 20.04", "H 5.43 -0.88 20.50", "H 6.78 -2.02 20.66", "H 2.00 -2.54 10.38", "H 3.17 2.15 10.70"]}, "run_times": ["rev-vdW-DF2 relaxation of a molecule in VASP, with the learned potential PET-MAD-S choosing the steps, 2 runs (27 atoms): 233 to 370 s each on 32 vCPUs (AMD EPYC).", "single points of a molecule in VASP, in rev-vdW-DF2, optB88-vdW, BEEF-vdW (27 atoms): 374 s on 32 vCPUs (AMD EPYC).", "single points of a molecule in VASP, in r²SCAN+rVV10 (27 atoms): 314 s on 32 vCPUs (Intel Xeon).", "search over packings with the learned potential PET-MAD-S and D3, 12 runs (54 to 108 atoms): 334 to 1,110 s each on 32 vCPUs (AMD EPYC, Intel Xeon).", "rev-vdW-DF2 relaxation in VASP, with the learned potential PET-MAD-S choosing the steps, 13 runs (54 to 108 atoms): 1,550 to 8,947 s each on 32 vCPUs (AMD EPYC, Intel Xeon).", "rev-vdW-DF2 relaxation in VASP, with the learned potential PET-MAD-S choosing the steps, 4 runs (36 atoms): 1,876 to 2,635 s each on 16 vCPUs (AMD EPYC).", "single points in VASP, in rev-vdW-DF2, optB88-vdW, BEEF-vdW, 7 runs (54 to 108 atoms): 3,192 to 9,347 s each on 32 vCPUs (AMD EPYC, Intel Xeon).", "single points in VASP, in r²SCAN+rVV10, 6 runs (36 to 108 atoms): 4,768 to 8,365 s each on 32 vCPUs (AMD EPYC, Intel Xeon).", "single points in VASP, in rev-vdW-DF2, with spin, 3 runs (63 to 108 atoms): 1,190 to 3,890 s each on 32 vCPUs (AMD EPYC).", "single points in VASP, in rev-vdW-DF2, optB88-vdW, BEEF-vdW, 2 runs (36 atoms): 4,511 to 7,640 s each on 16 vCPUs (AMD EPYC).", "search over packings with the learned potential PET-MAD-S and D3, 6 runs (45 to 63 atoms): 125 to 583 s each on 16 vCPUs (AMD EPYC, Intel Xeon)."]}